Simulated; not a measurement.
{"series": "Adsorption of the chlorosilanes on GaN(0001), with OH on three in four of the top Ga atoms and H₂O on the rest", "what_changes": "the number of Cl", "about": "These values are gathered from the members' own records, and the series may have further members that aren't given here. A pair of members is compared in the methods that have both. The methods disagree on it if two put it in opposite orders, each by more than any stated margin, and it's otherwise too close to tell if one is within that margin. Signs are counted likewise. A percentage is null where the mean size is within the margin. Agreement between methods doesn't show that they're right.", "quantities": [{"quantity": "adsorption energy, in eV", "methods_and_checks": ["Plane-wave PAW DFT, with one adsorbate in a periodic slab's cell. A learned potential proposed the poses, r²SCAN+rVV10 relaxed the best, and the other functionals took its lowest structure, which they relaxed again on metals and left as it was elsewhere, so another form may be lower in them. Each value is for the lowest structure found in which the adsorbate stays whole, counted from the clean slab and the free adsorbate, and is negative for binding. A member that reacted in every start, or in effect in its lowest structure, is missing. Reactions weren't searched for and no barrier was calculated, so a member with no remark on a lower product may be only metastable too. Members can also differ in their cell, as each one's coverage shows, and unlike surfaces in their slab's thickness and in how fully they're ended."], "members": [{"member": "SiH4", "note": "1.0 per nm²; no bond to the surface; counted from a metastable form of the clean slab; the search also met a lower product of a reaction, at -0.76 eV in r²SCAN+rVV10; its class is unchecked against measurements", "r²SCAN+rVV10": -0.21, "rev-vdW-DF2": -0.18, "RPBE-D3": -0.19, "HSE06-D3": -0.24, "ωB97M-V": -0.23}, {"member": "SiH2Cl2", "note": "1.0 per nm²; Si bonded to the surface's O at 1.84 Å, hydrogen-bonded, with 1 O–H bond of the slab opened; counted from a metastable form of the clean slab; the search also met a lower product of a reaction, at -1.18 eV in r²SCAN+rVV10; its class is unchecked against measurements", "r²SCAN+rVV10": -0.69, "rev-vdW-DF2": -0.47, "RPBE-D3": -0.25, "HSE06-D3": -0.78, "ωB97M-V": -0.62}, {"member": "SiHCl3", "note": "1.0 per nm²; hydrogen-bonded; counted from a metastable form of the clean slab; the search also met a lower product of a reaction, at -1.52 eV in r²SCAN+rVV10; its class is unchecked against measurements", "r²SCAN+rVV10": -0.4, "rev-vdW-DF2": -0.34, "RPBE-D3": -0.35, "HSE06-D3": -0.46, "ωB97M-V": -0.42}, {"member": "SiCl4", "note": "1.0 per nm²; Si bonded to the surface's O at 1.60 Å, hydrogen-bonded, with 1 Si–Cl bond much stretched, with 3 O–H bonds of the slab opened; counted from a metastable form of the clean slab; the search also met a lower product of a reaction, at -1.69 eV in r²SCAN+rVV10; its class is unchecked against measurements; its own record has a doubt", "r²SCAN+rVV10": -0.76, "rev-vdW-DF2": -0.61, "RPBE-D3": -0.23, "HSE06-D3": -0.93, "ωB97M-V": -0.56}], "agreement": {"margin": 0.05, "all methods": {"on_each_member's_sign": {"agree": 4, "disagree": 0}, "on_each_pair's_order": {"agree": 2, "disagree": 3, "too_close_to_tell": 1}}, "rev-vdW-DF2 against r²SCAN+rVV10": {"on_each_member's_sign": {"agree": 4, "disagree": 0}, "on_each_pair's_order": {"agree": 6, "disagree": 0}, "mean_difference": 0.115, "mean_absolute_difference_as_percent_of_the_mean_size": 22.3, "mean_absolute_difference_in_changes_between_members_as_percent_of_their_mean_size": 34.0}, "RPBE-D3 against r²SCAN+rVV10": {"on_each_member's_sign": {"agree": 4, "disagree": 0}, "on_each_pair's_order": {"agree": 2, "disagree": 2, "too_close_to_tell": 2}, "mean_difference": 0.26, "mean_absolute_difference_as_percent_of_the_mean_size": 50.5, "mean_absolute_difference_in_changes_between_members_as_percent_of_their_mean_size": 99.0}, "HSE06-D3 against r²SCAN+rVV10": {"on_each_member's_sign": {"agree": 4, "disagree": 0}, "on_each_pair's_order": {"agree": 6, "disagree": 0}, "mean_difference": -0.0875, "mean_absolute_difference_as_percent_of_the_mean_size": 17.0, "mean_absolute_difference_in_changes_between_members_as_percent_of_their_mean_size": 23.2}, "ωB97M-V against r²SCAN+rVV10": {"on_each_member's_sign": {"agree": 4, "disagree": 0}, "on_each_pair's_order": {"agree": 5, "disagree": 1}, "mean_difference": 0.0575, "mean_absolute_difference_as_percent_of_the_mean_size": 15.0, "mean_absolute_difference_in_changes_between_members_as_percent_of_their_mean_size": 38.7}}}]}